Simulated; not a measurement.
{"material": "Fd-3m TiW(111) [bcc (111)] on P6₃/mmc YSF(0001)", "family": "metals on semiconductors and insulators", "design": {"substrate": "YSF", "film": "TiW", "fit": 1}, "method": "One abrupt interface between two stoichiometric slabs in vacuum, at 0 K, with the film strained to the substrate. Indices are on the axes of each space group's standard setting. Each crystal was relaxed beforehand in r²SCAN+rVV10 in VASP. The learned potential PET-MAD ranked its faces and endings, and with D3 chose the arrangement, and but for magnetic metals and some other magnets set the film's thinning and inner displacements and each slab's far face, which DFT holds as they are. r²SCAN+rVV10 in our DFT code (PAW, 480 eV, dipole correction) relaxed up to 6 Å on each side of the interface, and the same atoms of each slab alone, for up to three pairs of endings. The values are those of the pair with the highest work of separation less the cost of its two cuts, which is the potential's less what the bare slabs gain in DFT. Band edges are those of the unstrained bulk crystals in HSE06, plus any spin–orbit shift from r²SCAN in VASP, lined up by the atoms' potentials in each slab's middle, and followed to the interface along any field there.", "check_against_measurements": {"summary": "The barriers were compared with published measurements on 249 pairs, whatever face was measured and with a pair's two barriers related by its measured gap, and were 0.45 eV off for electrons and 0.53 for holes (root mean square), with the largest misses on wide gaps. Their differences between two substrates under one metal beat predicting none, though for electrons only narrowly without the gaps of over 5 eV, but those between two metals on one substrate didn't: they were 0.44 eV off against 0.38, though 70% of those measured at 0.2 eV or more had the right sign. The works were compared with those of 62 pairs, mostly from liquid drops on ceramics or glass and then raised by 28% (the median by which the solid metals' calculated surface energies exceed their liquids' measured surface tensions), and were 0.76 J/m² too high on average, most of all on nitrides, SiC and diamond, and their differences were worse than predicting none (1.04 against 0.54 J/m²). The dipole is unchecked. Where two metals' barriers were calculated to differ by 0.65 eV or more, the measured difference was typically a third of that, so a ranking of metals is the calculation's, and may not hold in real contacts. The 25 electron barriers that were calculated at 0.6 eV or less, with 1.5 eV or more for holes, were 0.5 eV too low on average. About a fifth of the library was added after this comparison: most of its magnets, ordered alloys and semimetals, every crystal of over 24 atoms, and those with Pr, Nd or a noble gas. Eleven electron barriers with those metals, seven of them Cr's, were then 0.77 eV off, or 0.43 without Cr on BN, which was 2.2 eV too low. Three more were stopped unfinished.", "properties": {"electron barrier": {"bar": "missed, with an error in a change of substrate of 0.63 eV, against a bar of 0.40 and 1.31 for predicting no change", "least_change_taken_as_resolved": "0.65 eV"}, "hole barrier": {"bar": "missed, with an error in a change of substrate of 0.80 eV, against a bar of 0.40 and 1.71 for predicting no change", "least_change_taken_as_resolved": "0.8 eV"}}, "failed": {"a barrier's change between two metals on one substrate": "an error of 0.44 eV, against a bar of 0.40 and 0.38 for predicting no change", "work of separation": "an error in a change of 1.04 J/m², against a bar of 0.45 and 0.54 for predicting no change"}}, "known_limit": "Against measurements of liquid metals on crystals with a gap, this method's works of separation did worse than predicting no change. They are those of ideal, clean faces, and can be many times the measured ones, above all on diamond, SiC and nitrides.", "warnings": ["Under this face, TiW's ordered cell has planes with unlike shares of Ti and W, where a random alloy's are alike. So its bare levels and the values belong to this ordering and ending, and needn't be the alloy's.", "TiW is a small ordered cell, which stands for a crystal whose mixed atoms are usually disordered.", "Nothing tests how far the two crystals would react in time, or whether this interface could be grown. Other faces, endings or oxygen contents can give very different values."], "caution": "Some of these results are doubtful; see the notes after them.", "substrate": {"formula": "YSF", "space_group": "P6_3/mmc", "lattice_lengths_A": [4.027, 4.027, 16.708], "face": "(0001)", "cells_in_the_ending": 2, "outer_planes_before_relaxing": "YF₂, S₂ at 2.7 Å", "on_the_relaxed_bare_face": "each element's outermost atom lies at a depth of 0.0 Å for F, 0.9 Å for Y and 2.8 Å for S", "hse06_gap_eV": 3.53, "r2scan_rvv10_gap_without_spin_orbit_coupling_eV": 2.94, "spin_orbit_coupling_included": true, "bare_ionisation_energy_eV": 7.23, "bare_electron_affinity_eV": 3.7}, "film": {"formula": "TiW", "space_group": "Fd-3m", "lattice_lengths_A": [6.341, 6.341, 6.341], "face": "(111)", "cells_in_the_ending": 1, "outer_planes_before_relaxing": "Ti, Ti at 0.9 Å, W at 1.8 Å, W at 2.7 Å", "on_the_relaxed_bare_face": "each element's outermost atom lies at a depth of 0.0 Å for Ti and 1.5 Å for W", "note": "The lattice lengths are the unstrained crystal's, and the bare levels the strained film's.", "bare_work_function_eV": 3.44}, "fit": "3 cells of TiW(111) on 4 of YSF(0001), with [11-2] along [2-1-10], in 56.2 Å² and 120 atoms; the film is strained by +3.7% and +3.7% in the plane and −3.8% along its normal", "values": {"electron_barrier_eV": 0.75, "hole_barrier_eV": 2.78, "work_of_separation_J_per_m2": 1.79, "shortest_distance_across_A": 1.94, "interface_dipole_eV": -1.01}, "standard_errors": {}, "definitions": {"electron_barrier_eV": "The substrate's conduction edge less the Fermi level.", "hole_barrier_eV": "The Fermi level less the substrate's valence edge.", "work_of_separation_J_per_m2": "The energy to part the interface into two relaxed slabs, with the film still strained.", "shortest_distance_across_A": "The shortest distance between an atom of the substrate and one of the film.", "interface_dipole_eV": "How far joining raises the film's levels against the substrate's, from where a common vacuum level puts them."}, "search": ["the learned potential PET-MAD, with D3's dispersion, relaxed 30 placings of 3 pairs of endings, and has a work of separation of 1.99 J/m² for this one", "YSF(0001) is made neutral by a partly filled outer plane, and ends, before relaxing and in 2 cells of its face, in YF₂, S₂ at 2.7 Å", "TiW ends, before relaxing and in one cell of its face, in Ti, Ti at 0.9 Å, W at 1.8 Å, W at 2.7 Å", "TiW's indices are on its ordered cell's axes, and its (111) is the (111) face of its parent bcc"], "other_endings": ["in the same DFT with TiW ending in Ti, W at 0.9 Å, W at 1.8 Å, Ti at 2.7 Å, which ranks 0.46 J/m² behind: electron barrier 0.63 eV, hole barrier 2.90 eV, dipole −0.90 eV and work of separation 1.32 J/m², with a bare work function of 3.43 eV for TiW and Ti–F nearest across (its joined cell's furthest atom, of F, moved 3.76 Å; less sure, for a rearranged joined cell, a rearranged bare slab and the start of a reaction or of mixing)", "in the same DFT with TiW ending in W, W at 0.9 Å, Ti at 1.8 Å, Ti at 2.7 Å, which ranks 0.97 J/m² behind: electron barrier 0.60 eV, hole barrier 2.94 eV, dipole +0.19 eV and work of separation 0.90 J/m², with a bare work function of 4.48 eV for TiW and W–F nearest across (its joined cell's furthest atom, of F, moved 2.87 Å; less sure, for a rearranged joined cell and a rearranged bare slab)"], "bonding": "shortest distance across 1.94 Å (Ti–F, the film's atom first); contacts within 1.17 times their covalent radii and 0.7 Å of both atoms' shortest: Ti–F 10.7 per nm² at 1.94–2.26 Å, W–Y 3.6 per nm² at 3.10–3.50 Å, Ti–Y 3.6 per nm² at 3.45–4.04 Å", "structure": {"cell_A": [[-4.027, 6.974, 0.0], [-4.027, -6.974, 0.0], [0.0, 0.0, 53.76]], "symbols": "F Y F S S Y Y S S Y F F Y F F S S Y Y S S Y F F Y F F S S Y Y S S Y F F F Y F S S Y Y S S Y F F Y F F S S Y Y S S Y F F Y F F S S Y Y S S Y F F W W Ti Ti W W Ti Ti W W Ti Ti W W Ti Ti W W Ti Ti W W Ti Ti W W Ti Ti W W Ti Ti W W Ti Ti W W Ti Ti W W Ti Ti W W Ti Ti", "substrate_atoms": 72, "positions_from_the_learned_potential_A": [[-2.26, -3.34, 7.38], [-6.28, 1.29, 7.68], [-4.24, 2.47, 7.3], [-4.0, -2.34, 10.25], [-6.05, 1.17, 10.19], [-2.07, -3.46, 11.71], [-3.97, -0.04, 11.62], [-2.01, -1.16, 13.11], [-4.03, 2.32, 13.11], [-2.01, -1.16, 15.84], [-2.01, -3.49, 15.84], [-4.03, -2.32, 15.84], [-4.03, 2.32, 15.84], [-4.03, -0.0, 15.84], [-6.04, 1.16, 15.84], [-2.01, -1.16, 18.58], [-4.03, 2.32, 18.58], [-2.01, -3.49, 20.02], [-4.03, -0.0, 20.02], [-4.03, -2.32, 21.46], [-6.04, 1.16, 21.46], [-4.03, -2.32, 24.2], [-2.01, -3.49, 24.2], [-2.01, -1.16, 24.2], [-6.04, 1.16, 24.2], [-4.03, -0.0, 24.2], [-4.03, 2.32, 24.2], [-4.0, -2.35, 27.0], [-6.1, 1.26, 27.0], [-2.07, -3.48, 28.59], [-4.09, 0.02, 28.34], [-2.07, -1.01, 30.0], [-3.99, 2.28, 29.94], [-1.99, 1.3, 31.69], [-3.75, 0.0, 32.48], [-6.06, 1.03, 32.04], [-0.24, 0.14, 7.38], [-4.26, 4.78, 7.68], [-6.25, -1.02, 7.3], [-1.99, 1.14, 10.25], [-4.04, 4.66, 10.19], [-0.05, 0.03, 11.71], [-5.98, -3.52, 11.62], [-4.03, -4.65, 13.11], [-6.04, -1.16, 13.11], [-4.03, -4.65, 15.84], [0.0, 0.0, 15.84], [-2.01, 1.16, 15.84], [-6.04, -1.16, 15.84], [-6.04, -3.49, 15.84], [-4.03, 4.65, 15.84], [-4.03, -4.65, 18.58], [-6.04, -1.16, 18.58], [0.0, 0.0, 20.02], [-6.04, -3.49, 20.02], [-2.01, 1.16, 21.46], [-4.03, 4.65, 21.46], [-2.01, 1.16, 24.2], [0.0, 0.0, 24.2], [-4.03, -4.65, 24.2], [-4.03, 4.65, 24.2], [-6.04, -3.49, 24.2], [-6.04, -1.16, 24.2], [-2.1, 1.15, 26.91], [-4.18, 4.62, 26.98], [-0.09, 0.02, 28.31], [-2.09, 3.46, 28.28], [-4.19, -4.71, 29.92], [-6.15, -1.18, 29.63], [-5.76, -1.16, 32.19], [-4.0, -2.61, 32.4], [-2.28, 3.57, 32.18], [-3.14, 3.47, 46.46], [-1.79, 1.14, 45.74], [-4.47, -3.51, 45.07], [-3.13, 3.47, 44.05], [-1.79, 1.14, 43.18], [-4.47, -3.51, 42.31], [-3.13, 3.47, 41.43], [-1.79, 1.14, 40.54], [-4.47, -3.51, 39.66], [-3.13, 3.47, 38.78], [-1.79, 1.15, 37.88], [-4.46, -3.5, 36.99], [-3.09, 3.46, 36.08], [-1.75, 1.17, 35.22], [-4.58, -3.42, 34.28], [-3.83, 3.57, 33.48], [-3.14, -1.18, 46.46], [-5.81, 3.47, 45.74], [-4.47, 5.79, 45.07], [-3.13, -1.18, 44.05], [-5.81, 3.47, 43.18], [-4.47, 5.79, 42.31], [-3.13, -1.18, 41.43], [-5.82, 3.47, 40.54], [-4.47, 5.79, 39.66], [-3.13, -1.18, 38.78], [-5.81, 3.47, 37.9], [-4.48, 5.77, 37.03], [-3.11, -1.14, 36.11], [-5.84, 3.47, 35.3], [-4.26, 5.95, 34.46], [-2.69, -1.57, 33.54], [-7.16, 1.14, 46.46], [-5.81, -1.18, 45.74], [-4.47, 1.14, 45.07], [-7.16, 1.15, 44.05], [-5.81, -1.18, 43.18], [-4.47, 1.14, 42.31], [-7.16, 1.15, 41.43], [-5.82, -1.18, 40.54], [-4.47, 1.14, 39.66], [-7.16, 1.14, 38.78], [-5.8, -1.18, 37.9], [-4.45, 1.17, 37.0], [-7.17, 1.13, 36.18], [-5.74, -1.18, 35.32], [-4.27, 1.01, 34.28], [-6.98, 1.45, 33.66]], "relaxed_positions_A": [[-2.26, -3.34, 7.38], [-6.28, 1.29, 7.68], [-4.24, 2.47, 7.3], [-4.0, -2.34, 10.25], [-6.05, 1.17, 10.19], [-2.07, -3.46, 11.71], [-3.97, -0.04, 11.62], [-2.01, -1.16, 13.11], [-4.03, 2.32, 13.11], [-2.01, -1.16, 15.84], [-2.01, -3.49, 15.84], [-4.03, -2.32, 15.84], [-4.03, 2.32, 15.84], [-4.03, 0.0, 15.84], [-6.04, 1.16, 15.84], [-2.01, -1.16, 18.58], [-4.03, 2.32, 18.58], [-2.01, -3.49, 20.02], [-4.03, 0.0, 20.02], [-4.03, -2.32, 21.46], [-6.04, 1.16, 21.46], [-4.03, -2.32, 24.2], [-2.01, -3.49, 24.2], [-2.01, -1.16, 24.2], [-6.04, 1.16, 24.2], [-4.03, 0.0, 24.2], [-4.03, 2.32, 24.2], [-3.97, -2.39, 26.95], [-6.08, 1.23, 26.96], [-2.05, -3.51, 28.59], [-4.06, -0.02, 28.31], [-2.04, -1.05, 30.0], [-3.97, 2.23, 29.87], [-1.98, 1.32, 31.71], [-3.77, 0.03, 32.42], [-6.28, 0.97, 31.88], [-0.24, 0.14, 7.38], [-4.26, 4.78, 7.68], [-6.25, -1.02, 7.3], [-1.99, 1.14, 10.25], [-4.04, 4.66, 10.19], [-0.05, 0.03, 11.71], [-5.98, -3.52, 11.62], [-4.03, -4.65, 13.11], [-6.04, -1.16, 13.11], [-4.03, -4.65, 15.84], [0.0, 0.0, 15.84], [-2.01, 1.16, 15.84], [-6.04, -1.16, 15.84], [-6.04, -3.49, 15.84], [-4.03, 4.65, 15.84], [-4.03, -4.65, 18.58], [-6.04, -1.16, 18.58], [0.0, 0.0, 20.02], [-6.04, -3.49, 20.02], [-2.01, 1.16, 21.46], [-4.03, 4.65, 21.46], [-2.01, 1.16, 24.2], [0.0, 0.0, 24.2], [-4.03, -4.65, 24.2], [-4.03, 4.65, 24.2], [-6.04, -3.49, 24.2], [-6.04, -1.16, 24.2], [-2.05, 1.1, 26.87], [-4.17, 4.6, 26.95], [-0.06, -0.01, 28.32], [-2.07, 3.43, 28.24], [-4.19, -4.7, 29.86], [-6.09, -1.23, 29.59], [-5.78, -1.14, 32.2], [-4.04, -2.59, 32.43], [-2.37, 3.61, 32.04], [-3.03, 3.56, 46.41], [-1.68, 1.23, 45.7], [-4.37, -3.42, 45.03], [-3.03, 3.56, 44.01], [-1.69, 1.23, 43.14], [-4.37, -3.42, 42.26], [-3.03, 3.56, 41.39], [-1.69, 1.23, 40.5], [-4.37, -3.42, 39.62], [-3.03, 3.55, 38.74], [-1.71, 1.22, 37.85], [-4.31, -3.42, 37.01], [-2.97, 3.53, 36.08], [-1.68, 1.28, 35.2], [-4.47, -3.34, 34.34], [-3.69, 3.59, 33.54], [-3.03, -1.09, 46.41], [-5.71, 3.55, 45.7], [-4.37, 5.88, 45.03], [-3.03, -1.09, 44.01], [-5.71, 3.55, 43.14], [-4.37, 5.88, 42.26], [-3.03, -1.09, 41.39], [-5.71, 3.56, 40.5], [-4.37, 5.88, 39.62], [-3.03, -1.09, 38.74], [-5.7, 3.55, 37.86], [-4.4, 5.82, 37.05], [-3.03, -1.06, 36.06], [-5.75, 3.57, 35.24], [-4.27, 5.99, 34.55], [-2.52, -1.61, 33.36], [-7.06, 1.23, 46.41], [-5.71, -1.1, 45.7], [-4.37, 1.23, 45.03], [-7.05, 1.23, 44.01], [-5.71, -1.09, 43.14], [-4.37, 1.23, 42.26], [-7.06, 1.23, 41.39], [-5.71, -1.09, 40.5], [-4.37, 1.23, 39.62], [-7.06, 1.23, 38.74], [-5.69, -1.09, 37.88], [-4.36, 1.27, 36.98], [-7.09, 1.2, 36.15], [-5.69, -1.11, 35.3], [-4.2, 1.0, 34.26], [-6.82, 1.56, 33.64]], "largest_force_eV_per_A": 0.03}, "notes_on_the_results": {"warnings": ["YSF's bare levels, and so the dipole, are those of its partly filled plane, and may be far from a real surface's. So may the line-up, where the crystals hardly bond.", "The joined cell has rearranged, moving an atom of Y in YSF by 2.4 Å, and another search could end elsewhere.", "The crystals have begun to react or mix, and the values include that. These atoms have lost at least half of their shortest bonds to their own crystal, and are bonded to the other: 1 Y of YSF (from F to Ti) and 1 F of YSF (from Y to Ti).", "Alone, the slab of YSF has rearranged, moving an atom of Y by 2.4 Å. Its bare levels are that slab's, and the work is measured against it."]}, "run_times": ["structure search with the learned potential PET-MAD and D3 (120 atoms): 462 s on 16 vCPUs (AMD EPYC).", "r²SCAN+rVV10 potentials and edges of a bulk crystal in our DFT code (12 atoms): 7 s on 16 vCPUs (AMD EPYC).", "HSE06 band edges of a bulk crystal in our DFT code (12 atoms): 9 s on 16 vCPUs (AMD EPYC).", "r²SCAN+rVV10 relaxation of a slab in our DFT code, 7 runs (48 to 120 atoms): 31 to 561 s each on 16 vCPUs (AMD EPYC).", "r²SCAN+rVV10 single point of a slab in our DFT code, 3 runs (120 atoms): 255 to 354 s each on 60 vCPUs (AMD EPYC, Intel Xeon).", "r²SCAN+rVV10 single point of a slab in our DFT code, 4 runs (48 to 72 atoms): 43 to 235 s each on 16 vCPUs (AMD EPYC, Intel Xeon)."]}